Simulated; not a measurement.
{"material": "Pm-3m LaAlO₃(110) on R-3 MnTiO₃(10-14)", "family": "junctions of semiconductors and insulators", "design": {"substrate": "MnTiO3", "film": "LaAlO3 Pm-3m", "fit": 1}, "method": "One abrupt interface between two stoichiometric slabs in vacuum, at 0 K, with the film strained to the substrate. Indices are on the axes of each space group's standard setting. Each crystal was relaxed beforehand in r²SCAN+rVV10 in VASP. The learned potential PET-MAD ranked its faces and endings, and with D3 chose the arrangement, and but for magnetic metals and some other magnets set the film's thinning and inner displacements and each slab's far face, which DFT holds as they are. r²SCAN+rVV10 in our DFT code (PAW, 480 eV, dipole correction) relaxed up to 6 Å on each side of the interface, and the same atoms of each slab alone, for up to three pairs of endings. The values are those of the pair with the highest work of separation less the cost of its two cuts, which is the potential's less what the bare slabs gain in DFT. Band edges are those of the unstrained bulk crystals in HSE06, plus any spin–orbit shift from r²SCAN in VASP, lined up by the atoms' potentials in each slab's middle, and followed to the interface along any field there.", "check_against_measurements": {"summary": "The valence offsets were compared with published measurements on 103 pairs, whatever face was measured, and the conduction offsets on 40, many of them derived from measured gaps. They were 0.91 and 0.93 eV off (root mean square). Half of the valence offsets were within 0.38 eV, but 19 missed by over 1 eV, and the worst by 3.9 eV. Sorted afterwards, those with a face that is said to be made neutral by a partly filled plane, or with a warning of a field, did no better than predicting no change, and those with a gap of over 6 eV were about 1.2 eV off. The work and the dipole are unchecked. About a fifth of the library was added after this comparison: most of its magnets, ordered alloys and semimetals, every crystal of over 24 atoms, and those with Pr, Nd or a noble gas.", "properties": {"valence offset": {"bar": "missed, with a mean error in a change of 0.92 eV, against a bar of 0.35 and 1.76 for predicting no change", "least_change_taken_as_resolved": "0.95 eV"}, "conduction offset": {"bar": "missed, with a mean error in a change of 0.70 eV, against a bar of 0.35 and 1.42 for predicting no change", "least_change_taken_as_resolved": "0.95 eV"}}}, "known_limit": "Our DFT code often warns that a k-mesh, which is shifted off Γ, lacks the crystal's symmetry. For 107 bulk crystals with that warning, the HSE06 gaps were within 0.1 eV of VASP's. Its effect on the slabs is untested.", "warnings": ["HSE06 can miss a magnet's gap by over 1 eV. It makes those of iron(III)'s and chromium(III)'s oxides too wide, and those of manganese(II)'s compounds too narrow.", "Nothing tests how far the two crystals would react in time, or whether this interface could be grown. Other faces, endings or oxygen contents can give very different values."], "caution": "Some of these results are doubtful; see the notes after them.", "substrate": {"formula": "MnTiO3", "space_group": "R-3", "lattice_lengths_A": [5.113, 5.113, 14.144], "face": "(10-14)", "cells_in_the_ending": 1, "outer_planes_before_relaxing": "O, O₂ at 0.7 Å, MnTi at 1.0 Å, MnTi at 1.5 Å (the cut goes through a plane of O₂, and leaves it partly filled, with O)", "on_the_relaxed_bare_face": "each element's outermost atom lies at a depth of 0.0 Å for O, 0.9 Å for Ti and 1.0 Å for Mn", "space_group_note": "The group is that without the spins. The cell was relaxed in a magnetic order of lower symmetry.", "hse06_gap_eV": 3.36, "r2scan_rvv10_gap_without_spin_orbit_coupling_eV": 1.86, "spin_orbit_coupling_included": false, "bare_ionisation_energy_eV": 6.51, "bare_electron_affinity_eV": 3.15}, "film": {"formula": "LaAlO3", "space_group": "Pm-3m", "lattice_lengths_A": [3.775, 3.775, 3.775], "face": "(110)", "cells_in_the_ending": 1, "outer_planes_before_relaxing": "O, LaAlO at 1.3 Å, O₂ at 2.7 Å (the cut goes through a plane of O₂, and leaves it partly filled, with O)", "on_the_relaxed_bare_face": "each element's outermost atom lies at a depth of 0.0 Å for O, 0.9 Å for La and 1.1 Å for Al", "note": "The lattice lengths are the unstrained crystal's, and the bare levels the strained film's.", "hse06_gap_eV": 4.87, "r2scan_rvv10_gap_without_spin_orbit_coupling_eV": 4.0, "spin_orbit_coupling_included": true, "bare_ionisation_energy_eV": 7.38, "bare_electron_affinity_eV": 2.51}, "fit": "2 cells of LaAlO₃(110) on 1 of MnTiO₃(10-14), with [1-10] along [1-210], in 38.6 Å² and 140 atoms; the film is strained by +0.1% and −4.2% in the plane and +0.9% along its normal", "values": {"valence_offset_eV": -1.22, "conduction_offset_eV": 0.3, "work_of_separation_J_per_m2": 1.91, "shortest_distance_across_A": 1.92, "interface_dipole_eV": -0.35, "alignment": "straddling (type I), with the lower conduction edge in MnTiO₃ and the higher valence edge in MnTiO₃"}, "standard_errors": {}, "definitions": {"valence_offset_eV": "The film's valence edge less the substrate's.", "conduction_offset_eV": "The film's conduction edge less the substrate's.", "work_of_separation_J_per_m2": "The energy to part the interface into two relaxed slabs, with the film still strained.", "shortest_distance_across_A": "The shortest distance between an atom of the substrate and one of the film.", "interface_dipole_eV": "How far joining raises the film's levels against the substrate's, from where a common vacuum level puts them."}, "search": ["the learned potential PET-MAD, with D3's dispersion, relaxed 32 placings, and has a work of separation of 2.21 J/m² for this one", "MnTiO₃ ends, before relaxing and in one cell of its face, in O, O₂ at 0.7 Å, MnTi at 1.0 Å, MnTi at 1.5 Å (the cut goes through a plane of O₂, and leaves it partly filled, with O)", "LaAlO₃ ends, before relaxing and in one cell of its face, in O, LaAlO at 1.3 Å, O₂ at 2.7 Å (the cut goes through a plane of O₂, and leaves it partly filled, with O)", "the potential has no spin, and was given Mg in place of Mn"], "other_endings": [], "bonding": "shortest distance across 1.92 Å (O–Ti, the film's atom first); contacts within 1.17 times their covalent radii and 0.7 Å of both atoms' shortest: O–Ti 2.6 per nm² at 1.92 Å, Al–O 2.6 per nm² at 2.00 Å, O–Mn 2.6 per nm² at 2.01 Å, La–O 7.8 per nm² at 2.56–2.84 Å", "magnetism": ["bulk MnTiO₃ is antiferromagnetic, with 4.4 µB on Mn, which came lowest from 8 collinear starts in VASP's r²SCAN before it was relaxed, though another nearly ties with it; longer and non-collinear orders weren't tried, and the real crystal's may differ", "in our DFT code's spheres, which differ from VASP's, its magnetic atoms nearest the interface have 3.9 to 4.0 µB on Mn, against 4.0 µB on Mn at the bare face; inside the slab they have 4.0 µB on Mn", "MnTiO₃'s cells are counted as magnetic ones, and its slab's moments needn't cancel", "with spins started as in the bulk, the joined cell has 0.0 µB, and its parts 0.0"], "moments_of_the_structures_atoms_bohr_magnetons": [0.01, -0.01, 0.01, -0.01, 3.87, -3.9, -0.0, -0.0, 0.02, -0.0, 0.02, 0.0, -0.02, 0.02, 3.94, -3.93, -0.02, -0.0, -0.0, -0.01, 0.0, -0.0, 0.0, 0.02, 4.02, -3.98, -0.02, -0.0, 0.0, -0.0, 0.0, -0.0, 0.0, 0.01, 4.04, -4.04, -0.01, -0.0, 0.0, -0.0, 0.0, -0.0, 0.0, 0.01, 4.02, -4.04, -0.02, -0.01, 0.0, -0.0, 0.0, -0.0, 0.0, 0.01, 4.02, -4.01, -0.01, 0.01, 0.0, -0.01, 0.0, -0.01, 0.0, -0.03, 3.96, -3.88, -0.02, -0.01, 0.01, 0.0, -0.0, 0.0, 0.0, -0.0, 0.0, 0.0, -0.0, -0.0, 0.0, 0.0, 0.0, -0.0, -0.0, 0.0, 0.0, 0.0, -0.0, -0.0, -0.0, 0.0, 0.0, -0.0, -0.0, -0.0, -0.0, 0.0, -0.0, -0.0, -0.0, -0.0, 0.0, -0.0, -0.0, -0.0, -0.0, -0.0, 0.0, 0.0, -0.0, 0.0, 0.0, -0.0, -0.0, 0.0, 0.0, 0.0, -0.0, -0.0, 0.0, 0.0, 0.0, -0.0, -0.0, 0.0, -0.0, 0.0, -0.0, -0.0, 0.0, -0.0, -0.0, 0.0, -0.0, 0.0, -0.0, 0.0, -0.0, -0.0, 0.01, -0.04], "structure": {"cell_A": [[5.113, 0.0, 0.0], [0.0, 7.555, 0.0], [0.0, 0.0, 51.2]], "symbols": "O O O Ti Mn Mn Ti O O O O O O Ti Mn Mn Ti O O O O O O Ti Mn Mn Ti O O O O O O Ti Mn Mn Ti O O O O O O Ti Mn Mn Ti O O O O O O Ti Mn Mn Ti O O O O O O Ti Mn Mn Ti O O O O La Al O O O La Al O O O La Al O O O La Al O O O La Al O O O La Al O O O La Al O O O La Al O O O La Al O O O La Al O O O La Al O O O La Al O O O La Al O O O La Al O O", "substrate_atoms": 70, "positions_from_the_learned_potential_A": [[1.53, 0.28, 6.78], [0.66, 5.16, 7.47], [4.29, 1.34, 7.43], [0.18, 6.93, 7.75], [0.11, 3.09, 7.9], [2.47, 4.79, 8.32], [2.66, 0.87, 8.06], [3.45, 6.57, 8.36], [1.96, 2.7, 8.42], [1.03, 7.47, 9.26], [4.1, 3.84, 9.38], [3.28, 1.13, 10.12], [1.7, 4.78, 10.19], [2.58, 2.81, 10.42], [2.58, 6.68, 10.43], [0.01, 0.62, 10.86], [0.01, 4.41, 10.87], [0.87, 2.48, 11.13], [4.42, 6.12, 11.16], [3.57, 3.41, 11.9], [1.56, 7.3, 12.08], [0.68, 4.62, 12.77], [4.24, 0.66, 12.82], [5.11, 6.35, 13.09], [5.11, 2.52, 13.15], [2.56, 4.11, 13.52], [2.56, 0.29, 13.58], [3.43, 5.97, 13.85], [1.88, 2.02, 13.9], [1.0, 6.89, 14.59], [4.11, 3.2, 14.84], [3.24, 0.52, 15.54], [1.68, 4.12, 15.58], [2.56, 2.25, 15.85], [2.56, 5.98, 15.91], [5.11, 0.02, 16.28], [5.11, 3.75, 16.34], [0.88, 1.88, 16.62], [4.43, 5.48, 16.66], [3.56, 2.8, 17.35], [1.56, 6.66, 17.61], [0.68, 3.98, 18.3], [4.24, 0.03, 18.34], [5.11, 5.71, 18.61], [5.11, 1.89, 18.67], [2.56, 3.48, 19.05], [2.56, 7.21, 19.11], [3.43, 5.34, 19.38], [1.88, 1.38, 19.42], [1.01, 6.26, 20.11], [4.11, 2.59, 20.28], [3.24, 7.44, 21.04], [1.7, 3.51, 21.07], [2.54, 1.59, 21.32], [2.53, 5.38, 21.36], [5.11, 6.91, 21.75], [5.09, 3.17, 21.75], [0.87, 1.25, 22.05], [4.42, 4.85, 22.04], [3.6, 2.16, 22.79], [1.46, 6.03, 22.97], [0.61, 3.35, 23.89], [4.19, 7.05, 23.66], [5.01, 5.11, 24.05], [0.02, 1.26, 23.93], [2.53, 2.83, 24.32], [2.51, 6.7, 24.4], [3.29, 4.71, 24.49], [1.8, 0.83, 24.71], [0.77, 5.91, 25.56], [3.2, 6.42, 44.42], [2.28, 4.53, 43.44], [4.64, 6.42, 43.31], [4.91, 4.53, 43.5], [1.0, 6.42, 42.16], [3.59, 6.42, 41.86], [4.77, 4.53, 40.64], [2.2, 6.42, 40.69], [2.19, 4.53, 40.67], [3.42, 6.42, 39.26], [0.88, 6.42, 39.38], [2.2, 4.53, 37.98], [4.76, 6.42, 37.98], [4.75, 4.53, 37.98], [0.92, 6.42, 36.64], [3.48, 6.42, 36.64], [4.76, 4.53, 35.29], [2.2, 6.42, 35.29], [2.2, 4.53, 35.29], [3.48, 6.42, 33.94], [0.92, 6.42, 33.94], [2.2, 4.53, 32.6], [4.76, 6.42, 32.6], [4.75, 4.53, 32.6], [0.9, 6.38, 31.22], [3.45, 6.43, 31.29], [4.77, 4.55, 29.89], [2.22, 6.42, 29.89], [2.24, 4.54, 29.88], [3.6, 6.49, 28.66], [1.02, 6.4, 28.43], [2.24, 4.6, 27.15], [4.77, 6.42, 27.15], [4.72, 4.49, 27.33], [3.24, 6.56, 26.17], [3.2, 2.64, 44.42], [2.28, 0.76, 43.44], [4.64, 2.64, 43.31], [4.91, 0.75, 43.5], [1.0, 2.64, 42.16], [3.59, 2.64, 41.86], [4.77, 0.76, 40.64], [2.2, 2.64, 40.69], [2.19, 0.75, 40.67], [3.42, 2.64, 39.26], [0.88, 2.64, 39.38], [2.2, 0.75, 37.98], [4.76, 2.64, 37.98], [4.75, 0.75, 37.98], [0.92, 2.64, 36.64], [3.48, 2.64, 36.64], [4.76, 0.75, 35.29], [2.2, 2.64, 35.29], [2.2, 0.75, 35.29], [3.48, 2.64, 33.94], [0.92, 2.64, 33.94], [2.2, 0.75, 32.6], [4.76, 2.64, 32.6], [4.75, 0.75, 32.6], [0.87, 2.67, 31.21], [3.41, 2.63, 31.33], [4.76, 0.72, 29.93], [2.19, 2.64, 29.93], [2.13, 0.75, 29.96], [3.57, 2.53, 28.75], [1.01, 2.69, 28.43], [2.23, 0.8, 27.26], [4.63, 2.64, 27.34], [4.93, 0.8, 27.11], [3.28, 2.62, 26.12]], "relaxed_positions_A": [[1.53, 0.28, 6.78], [0.66, 5.16, 7.47], [4.29, 1.34, 7.43], [0.18, 6.93, 7.75], [0.11, 3.09, 7.9], [2.47, 4.79, 8.32], [2.66, 0.87, 8.06], [3.45, 6.57, 8.36], [1.96, 2.7, 8.42], [1.03, 7.47, 9.26], [4.1, 3.84, 9.38], [3.28, 1.13, 10.12], [1.7, 4.78, 10.19], [2.58, 2.81, 10.42], [2.58, 6.68, 10.43], [0.01, 0.62, 10.86], [0.01, 4.41, 10.87], [0.87, 2.48, 11.13], [4.42, 6.12, 11.16], [3.57, 3.41, 11.9], [1.56, 7.3, 12.08], [0.68, 4.62, 12.77], [4.24, 0.66, 12.82], [5.11, 6.35, 13.09], [5.11, 2.52, 13.15], [2.56, 4.11, 13.52], [2.56, 0.29, 13.58], [3.43, 5.97, 13.85], [1.88, 2.02, 13.9], [1.0, 6.89, 14.59], [4.11, 3.2, 14.84], [3.24, 0.52, 15.54], [1.68, 4.12, 15.58], [2.56, 2.25, 15.85], [2.56, 5.98, 15.91], [5.11, 0.02, 16.28], [5.11, 3.75, 16.34], [0.88, 1.88, 16.62], [4.43, 5.48, 16.66], [3.56, 2.8, 17.35], [1.56, 6.66, 17.61], [0.68, 3.98, 18.3], [4.24, 0.03, 18.34], [5.11, 5.71, 18.61], [5.11, 1.89, 18.67], [2.56, 3.48, 19.05], [2.56, 7.21, 19.11], [3.43, 5.34, 19.38], [1.88, 1.38, 19.42], [1.0, 6.26, 20.1], [4.12, 2.58, 20.35], [3.22, 7.45, 21.04], [1.68, 3.49, 21.11], [2.53, 1.61, 21.34], [2.53, 5.35, 21.45], [5.09, 6.96, 21.76], [5.09, 3.13, 21.84], [0.87, 1.26, 22.12], [4.41, 4.83, 22.12], [3.58, 2.14, 22.83], [1.43, 6.03, 23.06], [0.57, 3.38, 23.93], [4.13, 7.02, 23.73], [4.97, 5.13, 24.11], [-0.06, 1.25, 24.15], [2.5, 2.81, 24.4], [2.46, 6.67, 24.52], [3.25, 4.71, 24.58], [1.79, 0.82, 24.83], [0.77, 5.91, 25.64], [3.22, 6.41, 44.54], [2.3, 4.53, 43.56], [4.67, 6.41, 43.42], [4.94, 4.52, 43.62], [1.02, 6.41, 42.28], [3.62, 6.41, 41.97], [4.8, 4.53, 40.76], [2.22, 6.41, 40.8], [2.21, 4.52, 40.79], [3.45, 6.41, 39.38], [0.9, 6.41, 39.49], [2.22, 4.52, 38.1], [4.78, 6.41, 38.1], [4.78, 4.52, 38.1], [0.95, 6.41, 36.75], [3.5, 6.41, 36.75], [4.78, 4.52, 35.41], [2.22, 6.41, 35.4], [2.22, 4.52, 35.41], [3.5, 6.41, 34.06], [0.95, 6.41, 34.06], [2.22, 4.52, 32.71], [4.78, 6.41, 32.71], [4.78, 4.52, 32.71], [0.91, 6.38, 31.31], [3.47, 6.43, 31.4], [4.79, 4.54, 30.0], [2.24, 6.41, 29.99], [2.26, 4.53, 29.97], [3.63, 6.49, 28.75], [1.05, 6.4, 28.51], [2.26, 4.58, 27.24], [4.8, 6.41, 27.23], [4.75, 4.48, 27.41], [3.26, 6.56, 26.26], [3.22, 2.63, 44.54], [2.3, 0.75, 43.56], [4.67, 2.64, 43.42], [4.94, 0.75, 43.62], [1.02, 2.63, 42.28], [3.62, 2.63, 41.97], [4.8, 0.75, 40.76], [2.22, 2.63, 40.8], [2.21, 0.74, 40.79], [3.45, 2.63, 39.38], [0.9, 2.63, 39.49], [2.22, 0.74, 38.1], [4.78, 2.63, 38.1], [4.78, 0.75, 38.1], [0.95, 2.63, 36.75], [3.5, 2.63, 36.75], [4.78, 0.74, 35.41], [2.22, 2.63, 35.4], [2.22, 0.75, 35.41], [3.5, 2.63, 34.06], [0.95, 2.63, 34.06], [2.22, 0.74, 32.71], [4.78, 2.63, 32.71], [4.78, 0.75, 32.71], [0.88, 2.67, 31.3], [3.43, 2.63, 31.43], [4.78, 0.71, 30.05], [2.22, 2.64, 30.03], [2.16, 0.74, 30.05], [3.6, 2.52, 28.85], [1.05, 2.68, 28.51], [2.26, 0.78, 27.38], [4.67, 2.63, 27.44], [4.96, 0.8, 27.19], [3.32, 2.61, 26.22]], "largest_force_eV_per_A": 0.064}, "notes_on_the_results": {"warnings": ["MnTiO₃'s bare levels, and so the dipole, are those of its partly filled plane, and may be far from a real surface's. So may the line-up, where the crystals hardly bond.", "In the slab of LaAlO₃, the elements' potentials have shifted from the bulk's by amounts that differ by 0.30 eV, and their mean places its edges.", "LaAlO₃'s bare levels, and so the dipole, are those of its partly filled plane, and may be far from a real surface's. So may the line-up, where the crystals hardly bond."]}, "run_times": ["structure search with the learned potential PET-MAD and D3 (140 atoms): 263 s on 16 vCPUs (AMD EPYC).", "r²SCAN+rVV10 potentials and edges of a bulk crystal in our DFT code, 2 runs (5 to 10 atoms): 4 to 14 s each on 16 vCPUs (AMD EPYC).", "HSE06 band edges of a bulk crystal in our DFT code, 2 runs (5 to 10 atoms): 5 to 20 s each on 16 vCPUs (AMD EPYC).", "r²SCAN+rVV10 relaxation of a slab in our DFT code, 3 runs (70 to 140 atoms): 74 to 1,048 s each on 16 vCPUs (Intel Xeon).", "r²SCAN+rVV10 single point of a slab in our DFT code, 3 runs (70 to 140 atoms): 78 to 535 s each on 16 vCPUs (Intel Xeon)."]}